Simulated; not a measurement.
{"property": "energy of slip along a plane", "host": "BN", "host_structure": "zinc-blende", "slip": "slip by 1/2[1 1 0] on (0 0 1)", "series": ["The slip by 1/2[1 1 0] on (0 0 1) in zinc-blende crystals", "Slip in zinc-blende BN"], "definition": "It's the generalised stacking-fault energy: the excess over the perfect crystal, for each unit of area, as the crystal above a plane slips on that below. Its highest value is the unstable fault energy, and isn't a dislocation's Peierls barrier. On the straight path the atoms and the cell relax only along the normal. Its second half mirrors its first. On the free path they also relax sideways, at right angles to the vector. No atom relaxes along the vector, and the plane keeps its smallest cell, so a lower route may exist. Where the plane has unlike gaps between its layers of atoms, the curve is for one of them, which the structure shows.", "method": "r²SCAN, with plane waves and PAW, in a leaning periodic cell of 24 atoms with no vacuum, and one slip plane in its 22 Å. The learned potential PET-MAD mapped 99 shifts, up to 0.9 Å to either side of the straight path. Its lowest route gave the free path's starts. The plane waves faded out smoothly about a cutoff of 510 eV, with Gaussian smearing of 0.05 eV, and energies are taken to zero width. It was relaxed on 11×11×1 (generalised) k-points, and its energy is on 18×18×1. The DFT code's search for lower electronic states ran on each final structure, and included magnetic ones. HSE06, PBEsol and LDA repeated the highest points as single points on r²SCAN's structures, at 480, 480 and 480 eV. The structures were scaled by 0.999 for PBEsol and 0.992 for LDA, which brings the pure host to that functional's own volume. HSE06 took the coarser mesh, and its energies add r²SCAN's change from that to the finer one. There is no spin–orbit coupling, and no vibration or temperature. Neighbours are listed out to 1.91 Å, or to 1.22 times the nearest one's distance if that is more.", "known_errors": "The energy of slip hasn't been checked against measurements. Cells half as long again moved six curves' tops by 0.3% on average. A search on a wider grid, with about four times the points, found no lower unbroken path for any of 20 curves drawn at random.", "geometry_r2SCAN": {"vector_in_the_printed_cells_ang": [0.0, 2.552, 0.0], "its_length_ang": 2.552, "gap_between_the_atomic_planes_ang": 0.902}, "straight_path": {"highest_energy_mJ_per_m2": {"r2SCAN": 14809, "HSE06": 15376, "PBEsol": 13738, "LDA": 14229}, "agreement": "The methods agree on the sign. They span 1.64e+03, or 11% of their mean size.", "its_share_of_the_vector": 0.5, "steepest_slope_r2SCAN_GPa": 190.13, "curve_r2SCAN": {"share_of_the_vector": [0.1, 0.2, 0.3, 0.4, 0.5], "energy_mJ_per_m2": [1100, 4267, 8850, 13262, 14809], "restoring_stress_GPa": [85.53, 158.73, 189.99, 135.59, 0.0], "expansion_along_the_normal_ang": [0.02, 0.07, 0.15, 0.27, 0.4], "gap_on_the_mesh_eV": [4.98, 4.14, 2.45, 0.0, 0.0], "largest_moment_muB": [0.0, 0.0, 0.0, 0.0, 0.16], "shortest_distance_across_the_plane_ang": ["N–B 1.58", "N–B 1.65", "N–B 1.78", "N–B 1.95", "N–B 2.20"]}, "at_the_highest_point_r2SCAN": {"on_the_coarser_mesh_mJ_per_m2": 14808, "nearest_inequivalent_atoms": [{"element": "N", "height_ang": -2.46, "neighbours_ang": "2 B at 1.559, 2 B at 1.575", "bader_charge_e": -2.25, "moment_muB": 0.02}, {"element": "B", "height_ang": -1.54, "neighbours_ang": "2 N at 1.567, 2 N at 1.575", "bader_charge_e": 2.26, "moment_muB": 0.0}, {"element": "N", "height_ang": -0.63, "neighbours_ang": "2 B at 1.567", "bader_charge_e": -1.72, "moment_muB": 0.16}, {"element": "B", "height_ang": 0.63, "neighbours_ang": "2 N at 1.567", "bader_charge_e": 1.8, "moment_muB": -0.07}, {"element": "N", "height_ang": 1.54, "neighbours_ang": "2 B at 1.567, 2 B at 1.574", "bader_charge_e": -2.34, "moment_muB": -0.01}, {"element": "B", "height_ang": 2.46, "neighbours_ang": "2 N at 1.559, 2 N at 1.574", "bader_charge_e": 2.25, "moment_muB": -0.0}], "cell_ang": [[2.552, 0.0, 0.0], [0.0, 2.552, 0.0], [0.0, -1.276, 22.06]], "atoms_ang": ["B 1.276 1.276 0.253", "N 1.276 0.000 1.149", "B 0.000 0.000 2.058", "N 0.000 1.276 2.954", "B 1.276 1.276 3.863", "N 1.276 0.000 4.759", "B 0.000 0.000 5.668", "N 0.000 1.276 6.564", "B 1.276 1.276 7.474", "N 1.276 0.000 8.369", "B 0.000 0.000 9.291", "N 0.000 1.276 10.201", "B 1.276 0.000 11.459", "N 1.276 1.276 12.368", "B 0.000 1.276 13.289", "N 0.000 0.000 14.184", "B 1.276 0.000 15.094", "N 1.276 1.276 15.990", "B 0.000 1.276 16.899", "N 0.000 0.000 17.795", "B 1.276 0.000 18.704", "N 1.276 1.276 19.599", "B 0.000 1.276 20.509", "N 0.000 0.000 21.404"]}}, "free_path": "It leapt 1.3 Å sideways between two points, past a ridge that wasn't calculated, so it gives no barrier.", "perfect_crystal_r2SCAN": {"space_group": "F-43m (216)", "unstrained_cell_to_which_the_indices_refer": {"a_ang": 3.61, "b_ang": 3.61, "c_ang": 3.61, "alpha": 90.0, "beta": 90.0, "gamma": 90.0}, "bulk_modulus_at_fixed_shape_and_sites_GPa": 391, "unstrained_gap_eV": 5.0, "atoms": [{"element": "B", "neighbours_ang": "4 N at 1.563", "bader_charge_e": 2.26}, {"element": "N", "neighbours_ang": "4 B at 1.563", "bader_charge_e": -2.26}]}, "run_times": ["r²SCAN relaxation of the perfect crystal, in the DFT code (2 atoms): 6 s on 8 vCPUs (AMD EPYC).", "a search of paths of slip on the learned potential PET-MAD (14 atoms): 41 s on 16 vCPUs (AMD EPYC).", "r²SCAN single points of the perfect crystal, in the DFT code (24 atoms): 29 s on 8 vCPUs (AMD EPYC 9755).", "r²SCAN relaxations and single points along a slip, in the DFT code, 3 runs (24 atoms): 724 to 3,507 s each on 16 vCPUs (AMD EPYC 9755, Intel Xeon).", "HSE06 single points on r²SCAN's structures, in the DFT code (24 atoms): 524 s on 16 vCPUs (AMD EPYC 9755).", "PBEsol search for the perfect crystal's volume, in the DFT code (2 atoms): 4 s on 8 vCPUs (AMD EPYC).", "PBEsol single points on r²SCAN's structures, in the DFT code (24 atoms): 181 s on 16 vCPUs (AMD EPYC 9755).", "LDA search for the perfect crystal's volume, in the DFT code (2 atoms): 3 s on 8 vCPUs (AMD EPYC).", "LDA single points on r²SCAN's structures, in the DFT code (24 atoms): 93 s on 16 vCPUs (AMD EPYC 9755)."]}